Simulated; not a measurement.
{"material": "I4₁/amd SrCu₂O₂(101) on I-4 ZnAl₂Se₄(100)", "family": "junctions of semiconductors and insulators", "design": {"substrate": "ZnAl2Se4", "film": "SrCu2O2", "fit": 1}, "method": "One abrupt interface between two stoichiometric slabs in vacuum, at 0 K, with the film strained to the substrate. Indices are on the axes of each space group's standard setting. Each crystal was relaxed beforehand in r²SCAN+rVV10 in VASP. The learned potential PET-MAD ranked its faces and endings, and with D3 chose the arrangement, and but for magnetic metals and some other magnets set the film's thinning and inner displacements and each slab's far face, which DFT holds as they are. r²SCAN+rVV10 in our DFT code (PAW, 480 eV, dipole correction) relaxed up to 6 Å on each side of the interface, and the same atoms of each slab alone, for up to three pairs of endings. The values are those of the pair with the highest work of separation less the cost of its two cuts, which is the potential's less what the bare slabs gain in DFT. Band edges are those of the unstrained bulk crystals in HSE06, plus any spin–orbit shift from r²SCAN in VASP, lined up by the atoms' potentials in each slab's middle, and followed to the interface along any field there.", "check_against_measurements": {"summary": "The valence offsets were compared with published measurements on 103 pairs, whatever face was measured, and the conduction offsets on 40, many of them derived from measured gaps. They were 0.91 and 0.93 eV off (root mean square). Half of the valence offsets were within 0.38 eV, but 19 missed by over 1 eV, and the worst by 3.9 eV. Sorted afterwards, those with a face that is said to be made neutral by a partly filled plane, or with a warning of a field, did no better than predicting no change, and those with a gap of over 6 eV were about 1.2 eV off. The work and the dipole are unchecked. About a fifth of the library was added after this comparison: most of its magnets, ordered alloys and semimetals, every crystal of over 24 atoms, and those with Pr, Nd or a noble gas.", "properties": {"valence offset": {"bar": "missed, with a mean error in a change of 0.92 eV, against a bar of 0.35 and 1.76 for predicting no change", "least_change_taken_as_resolved": "0.95 eV"}, "conduction offset": {"bar": "missed, with a mean error in a change of 0.70 eV, against a bar of 0.35 and 1.42 for predicting no change", "least_change_taken_as_resolved": "0.95 eV"}}}, "known_limit": "Our DFT code often warns that a k-mesh, which is shifted off Γ, lacks the crystal's symmetry. For 107 bulk crystals with that warning, the HSE06 gaps were within 0.1 eV of VASP's. Its effect on the slabs is untested.", "warnings": ["Nothing tests how far the two crystals would react in time, or whether this interface could be grown. Other faces, endings or oxygen contents can give very different values."], "caution": "Some of these results are doubtful; see the notes after them.", "substrate": {"formula": "ZnAl2Se4", "space_group": "I-4", "lattice_lengths_A": [5.543, 5.543, 10.852], "face": "(100)", "cells_in_the_ending": 1, "outer_planes_before_relaxing": "Se₂, ZnAl₂ at 1.5 Å, Se₄ at 2.8 Å (the cut goes through a plane of Se₄, and leaves it partly filled, with Se₂)", "on_the_relaxed_bare_face": "each element's outermost atom lies at a depth of 0.0 Å for Se, 1.3 Å for Al and 1.8 Å for Zn", "hse06_gap_eV": 3.23, "r2scan_rvv10_gap_without_spin_orbit_coupling_eV": 2.89, "spin_orbit_coupling_included": true, "bare_ionisation_energy_eV": 7.28, "bare_electron_affinity_eV": 4.05}, "film": {"formula": "SrCu2O2", "space_group": "I4_1/amd", "lattice_lengths_A": [5.418, 5.418, 9.833], "face": "(101)", "cells_in_the_ending": 2, "outer_planes_before_relaxing": "Cu, Sr₂O₂ at 0.6 Å, O₂ at 1.8 Å, Cu₆ at 2.4 Å", "on_the_relaxed_bare_face": "each element's outermost atom lies at a depth of 0.0 Å for O, 0.0 Å for Sr and 0.3 Å for Cu", "note": "The lattice lengths are the unstrained crystal's, and the bare levels the strained film's.", "hse06_gap_eV": 3.09, "r2scan_rvv10_gap_without_spin_orbit_coupling_eV": 2.03, "spin_orbit_coupling_included": true, "bare_ionisation_energy_eV": 4.18, "bare_electron_affinity_eV": 1.09}, "fit": "4 cells of SrCu₂O₂(101) on 2 of ZnAl₂Se₄(100), with [010] along [010], in 120.3 Å² and 258 atoms; the film is strained by +2.3% and −3.3% in the plane and +1.5% along its normal", "values": {"valence_offset_eV": 1.55, "conduction_offset_eV": 1.41, "work_of_separation_J_per_m2": 0.44, "shortest_distance_across_A": 2.44, "interface_dipole_eV": -1.55, "alignment": "staggered (type II), with the lower conduction edge in ZnAl₂Se₄ and the higher valence edge in SrCu₂O₂"}, "standard_errors": {}, "definitions": {"valence_offset_eV": "The film's valence edge less the substrate's.", "conduction_offset_eV": "The film's conduction edge less the substrate's.", "work_of_separation_J_per_m2": "The energy to part the interface into two relaxed slabs, with the film still strained.", "shortest_distance_across_A": "The shortest distance between an atom of the substrate and one of the film.", "interface_dipole_eV": "How far joining raises the film's levels against the substrate's, from where a common vacuum level puts them."}, "search": ["the learned potential PET-MAD, with D3's dispersion, relaxed 32 placings, and has a work of separation of 0.58 J/m² for this one", "ZnAl₂Se₄ ends, before relaxing and in one cell of its face, in Se₂, ZnAl₂ at 1.5 Å, Se₄ at 2.8 Å (the cut goes through a plane of Se₄, and leaves it partly filled, with Se₂)", "SrCu₂O₂(101) is made neutral by a partly filled outer plane, and ends, before relaxing and in 2 cells of its face, in Cu, Sr₂O₂ at 0.6 Å, O₂ at 1.8 Å, Cu₆ at 2.4 Å"], "other_endings": [], "bonding": "shortest distance across 2.44 Å (Cu–Al, the film's atom first); contacts within 1.17 times their covalent radii and 0.7 Å of both atoms' shortest: Cu–Al 0.8 per nm² at 2.44 Å, Cu–Se 1.7 per nm² at 2.47–2.56 Å, Sr–Se 3.3 per nm² at 3.05–3.27 Å", "structure": {"cell_A": [[-11.086, 0.0, 0.0], [-5.543, -10.852, 0.0], [0.0, 0.0, 53.76]], "symbols": "Se Se Zn Al Al Se Se Se Se Zn Al Al Se Se Se Se Zn Al Al Se Se Se Se Zn Al Al Se Se Se Se Zn Al Al Se Se Se Se Zn Al Al Se Se Se Se Zn Al Al Se Se Se Se Zn Al Al Se Se Se Se Zn Al Al Se Se Se Se Zn Al Al Se Se Se Se Zn Al Al Se Se Se Se Zn Al Al Se Se Se Se Zn Al Al Se Se Se Se Zn Al Al Se Se Cu O O Sr Sr O O Cu Cu Cu Cu Cu Cu O O Sr Sr O O Cu Cu O O Sr Sr O O Cu Cu Cu Cu Cu Cu O O Sr Sr O O Cu Cu O O Sr Sr O O Cu Cu Cu Cu Cu Cu O O Sr Sr O O Cu Cu O O Sr Sr O O Cu Cu Cu Cu Cu Cu O O Sr Sr O O Cu Cu O O Sr Sr O O Cu Cu Cu Cu Cu Cu O O Sr Sr O O Cu Cu O O Sr Sr O O Cu Cu Cu Cu Cu Cu O O Sr Sr O O Cu Cu O O Sr Sr O O Cu Cu Cu Cu Cu Cu O O Sr Sr O O Cu Cu O O Sr Sr O O Cu Cu Cu Cu Cu Cu O O Sr Sr O O Cu", "substrate_atoms": 98, "positions_from_the_learned_potential_A": [[-9.62, -9.57, 6.96], [-6.97, -6.71, 7.07], [-16.28, -10.39, 8.79], [-11.46, -5.87, 8.89], [-8.35, -8.2, 8.3], [-6.95, -3.97, 9.85], [-9.63, -1.44, 9.9], [-9.67, -6.9, 9.97], [-6.99, -9.38, 10.0], [-8.33, -5.4, 11.35], [-8.3, -0.02, 11.32], [-11.08, -2.7, 11.33], [-9.71, -9.44, 12.65], [-6.85, -6.86, 12.7], [-7.0, -1.43, 12.74], [-9.68, -3.99, 12.79], [-5.54, 0.0, 14.1], [-5.54, -5.43, 14.1], [-8.31, -8.14, 14.1], [-6.95, -3.99, 15.42], [-9.63, -1.43, 15.47], [-9.77, -6.86, 15.51], [-6.91, -9.42, 15.56], [-8.31, -5.43, 16.88], [-2.77, 0.0, 16.88], [-11.09, -2.71, 16.88], [-9.72, -9.42, 18.19], [-6.85, -6.86, 18.24], [-7.0, -1.43, 18.28], [-9.68, -3.99, 18.33], [-5.54, 0.0, 19.65], [-11.09, -5.43, 19.65], [-8.31, -8.14, 19.65], [-6.96, -3.99, 20.97], [-9.63, -1.44, 21.02], [-9.79, -6.85, 21.07], [-6.9, -9.44, 21.12], [-8.38, -5.37, 22.39], [-2.78, -0.04, 22.36], [-11.1, -2.71, 22.4], [-9.69, -9.33, 23.62], [-6.97, -6.9, 23.75], [-7.04, -1.52, 23.85], [-9.68, -3.9, 23.94], [-11.34, -10.56, 24.77], [-10.89, -5.49, 25.23], [-8.29, -8.26, 25.28], [-9.27, -6.48, 26.69], [-7.24, -9.87, 26.56], [-15.17, -9.57, 6.96], [-12.52, -6.71, 7.07], [-10.74, -10.39, 8.79], [-5.91, -5.87, 8.89], [-13.89, -8.2, 8.3], [-12.49, -3.97, 9.85], [-4.09, -1.44, 9.9], [-4.13, -6.9, 9.97], [-12.53, -9.38, 10.0], [-2.78, -5.4, 11.35], [-2.76, -0.02, 11.32], [-5.53, -2.7, 11.33], [-15.26, -9.44, 12.65], [-12.4, -6.86, 12.7], [-1.46, -1.43, 12.74], [-4.14, -3.99, 12.79], [0.0, 0.0, 14.1], [-11.09, -5.43, 14.1], [-13.86, -8.14, 14.1], [-12.49, -3.99, 15.42], [-4.08, -1.43, 15.47], [-4.23, -6.86, 15.51], [-12.45, -9.42, 15.56], [-13.86, -5.43, 16.88], [-8.31, 0.0, 16.88], [-5.54, -2.71, 16.88], [-15.26, -9.42, 18.19], [-12.4, -6.86, 18.24], [-1.46, -1.43, 18.28], [-4.14, -3.99, 18.33], [0.0, 0.0, 19.65], [-5.54, -5.43, 19.65], [-13.86, -8.14, 19.65], [-12.49, -4.0, 20.98], [-4.11, -1.47, 21.0], [-4.21, -6.83, 21.09], [-12.45, -9.43, 21.14], [-13.79, -5.43, 22.44], [-8.31, -0.03, 22.4], [-5.55, -2.74, 22.4], [-15.12, -9.37, 23.81], [-12.39, -6.82, 23.97], [-1.51, -1.5, 23.81], [-4.13, -3.96, 23.95], [-5.88, -10.49, 24.76], [-5.18, -5.87, 24.8], [-13.79, -8.15, 25.46], [-4.11, -6.66, 26.69], [-12.47, -9.71, 26.66], [-11.04, -4.89, 46.49], [-11.44, -6.65, 46.8], [-5.42, -6.62, 46.71], [-14.0, -6.68, 46.72], [-5.03, -1.17, 46.78], [-2.74, -4.87, 45.21], [-11.0, -10.22, 45.31], [-9.67, -9.02, 45.02], [-12.38, -9.06, 45.04], [-11.12, -6.73, 44.97], [-15.25, -9.09, 44.97], [-4.09, -3.68, 44.96], [-5.43, -6.37, 44.94], [-13.82, -8.05, 44.54], [-5.46, -2.51, 44.76], [-5.5, -0.69, 43.19], [-13.81, -6.13, 43.11], [-10.97, -6.15, 43.19], [-5.48, -6.09, 43.12], [-11.01, -7.83, 42.54], [-5.5, -7.81, 42.54], [-11.07, -9.52, 41.87], [-2.71, -4.07, 41.88], [-13.8, -9.54, 41.91], [-5.49, -4.1, 41.87], [-13.81, -7.39, 40.75], [-5.49, -1.97, 40.75], [-6.88, -6.39, 40.11], [-9.66, -6.39, 40.11], [-11.04, -9.1, 40.1], [-12.42, -6.39, 40.11], [-4.11, -6.39, 40.11], [-2.72, -3.67, 40.1], [-11.04, -5.39, 39.46], [-5.49, -5.39, 39.46], [-5.49, -3.25, 38.32], [-13.81, -8.68, 38.32], [-11.04, -8.67, 38.33], [-5.49, -8.67, 38.33], [-11.04, -10.37, 37.7], [-2.72, -4.94, 37.7], [-5.5, -1.21, 37.06], [-13.81, -6.64, 37.06], [-11.04, -6.62, 37.07], [-5.5, -6.62, 37.07], [-13.81, -9.92, 35.93], [-5.49, -4.49, 35.93], [-4.11, -3.49, 35.29], [-9.66, -8.92, 35.29], [-5.49, -0.77, 35.28], [-12.42, -8.92, 35.29], [-15.2, -8.92, 35.29], [-13.81, -6.2, 35.28], [-11.04, -7.91, 34.64], [-5.49, -7.91, 34.64], [-5.53, -5.79, 33.43], [-11.03, -5.75, 33.4], [-5.51, -0.38, 33.51], [-13.79, -5.72, 33.53], [-5.5, -2.06, 32.82], [-13.78, -7.43, 32.92], [-5.49, -3.75, 32.19], [-13.7, -9.16, 32.37], [-11.07, -9.16, 32.28], [-2.75, -3.76, 32.12], [-10.98, -7.16, 30.92], [-5.63, -7.13, 31.17], [-4.15, -6.24, 30.56], [-6.98, -6.1, 30.48], [-5.48, -3.49, 30.37], [-6.82, -0.74, 30.27], [-12.48, -6.24, 30.42], [-13.94, -8.65, 30.62], [-10.98, -10.43, 30.2], [-2.8, -5.12, 30.1], [-5.74, -8.51, 28.82], [-10.48, -8.57, 28.79], [-5.47, -3.26, 28.59], [-14.37, -8.44, 28.9], [-13.66, -10.18, 28.72], [-13.81, -10.31, 46.49], [-8.67, -1.22, 46.8], [-2.65, -1.2, 46.71], [-11.22, -1.26, 46.72], [-7.8, -6.59, 46.78], [-5.51, -10.29, 45.21], [-8.23, -4.79, 45.31], [-6.9, -3.59, 45.02], [-9.61, -3.63, 45.04], [-8.35, -1.3, 44.97], [-12.48, -3.67, 44.97], [-6.86, -9.11, 44.96], [-2.66, -0.95, 44.94], [-11.05, -2.63, 44.54], [-8.23, -7.94, 44.76], [-8.27, -6.12, 43.19], [-11.03, -0.7, 43.11], [-8.2, -0.72, 43.19], [-2.7, -0.67, 43.12], [-8.24, -2.41, 42.54], [-2.72, -2.38, 42.54], [-8.3, -4.1, 41.87], [-5.48, -9.5, 41.88], [-11.03, -4.11, 41.91], [-8.26, -9.52, 41.87], [-11.04, -1.97, 40.75], [-8.27, -7.39, 40.75], [-4.11, -0.96, 40.11], [-6.88, -0.97, 40.11], [-8.27, -3.67, 40.1], [-9.65, -0.96, 40.11], [-1.34, -0.97, 40.11], [-5.49, -9.1, 40.1], [-13.81, -10.81, 39.46], [-8.27, -10.81, 39.46], [-8.26, -8.68, 38.32], [-11.04, -3.25, 38.32], [-8.26, -3.24, 38.33], [-2.72, -3.24, 38.33], [-8.26, -4.94, 37.7], [-5.49, -10.37, 37.7], [-8.27, -6.64, 37.06], [-11.04, -1.21, 37.06], [-8.27, -1.2, 37.07], [-2.72, -1.2, 37.07], [-11.04, -4.49, 35.93], [-8.27, -9.92, 35.93], [-6.88, -8.92, 35.29], [-6.88, -3.5, 35.29], [-8.27, -6.2, 35.28], [-9.65, -3.49, 35.29], [-12.43, -3.5, 35.29], [-11.04, -0.77, 35.28], [-8.27, -2.49, 34.64], [-2.72, -2.49, 34.64], [-2.74, -0.41, 33.49], [-8.27, -0.36, 33.53], [-8.33, -5.68, 33.52], [-10.99, -0.47, 33.49], [-8.27, -7.42, 33.01], [-11.02, -2.1, 32.67], [-8.2, -9.16, 32.54], [-10.99, -3.78, 31.98], [-8.3, -3.7, 32.07], [-5.5, -9.22, 32.33], [-8.22, -1.88, 30.45], [-2.72, -1.96, 30.52], [-1.3, -0.84, 30.38], [-4.11, -0.8, 30.39], [-8.2, -8.79, 30.77], [-9.67, -6.02, 30.33], [-9.61, -0.72, 30.23], [-11.18, -3.75, 30.12], [-8.27, -4.93, 29.95], [-5.51, -10.48, 30.21], [-3.03, -3.43, 28.45], [-7.79, -3.23, 28.4], [-8.18, -8.32, 29.07], [-11.58, -3.61, 28.34], [-10.86, -5.07, 27.64]], "relaxed_positions_A": [[-9.62, -9.57, 6.96], [-6.97, -6.71, 7.07], [-16.28, -10.39, 8.79], [-11.46, -5.87, 8.89], [-8.35, -8.2, 8.3], [-6.95, -3.97, 9.85], [-9.63, -1.44, 9.9], [-9.67, -6.9, 9.97], [-6.99, -9.38, 10.0], [-8.33, -5.4, 11.35], [-8.3, -0.02, 11.32], [-11.08, -2.7, 11.33], [-9.71, -9.44, 12.65], [-6.85, -6.86, 12.7], [-7.0, -1.43, 12.74], [-9.68, -3.99, 12.79], [-5.54, 0.0, 14.1], [-5.54, -5.43, 14.1], [-8.31, -8.14, 14.1], [-6.95, -3.99, 15.42], [-9.63, -1.43, 15.47], [-9.77, -6.86, 15.51], [-6.91, -9.42, 15.56], [-8.31, -5.43, 16.88], [-2.77, 0.0, 16.88], [-11.09, -2.71, 16.88], [-9.72, -9.42, 18.19], [-6.85, -6.86, 18.24], [-7.0, -1.43, 18.28], [-9.68, -3.99, 18.33], [-5.54, 0.0, 19.65], [-11.09, -5.43, 19.65], [-8.31, -8.14, 19.65], [-6.96, -4.01, 20.96], [-9.63, -1.44, 21.0], [-9.78, -6.85, 21.05], [-6.91, -9.44, 21.1], [-8.41, -5.36, 22.46], [-2.79, -0.03, 22.39], [-11.07, -2.74, 22.41], [-9.64, -9.31, 23.64], [-6.95, -6.89, 23.73], [-7.0, -1.49, 23.82], [-9.73, -3.95, 23.95], [-11.35, -10.47, 24.78], [-11.15, -5.33, 25.48], [-8.26, -8.2, 25.36], [-9.35, -6.49, 26.63], [-7.23, -9.91, 26.56], [-15.17, -9.57, 6.96], [-12.52, -6.71, 7.07], [-10.74, -10.39, 8.79], [-5.91, -5.87, 8.89], [-13.89, -8.2, 8.3], [-12.49, -3.97, 9.85], [-4.09, -1.44, 9.9], [-4.13, -6.9, 9.97], [-12.53, -9.38, 10.0], [-2.78, -5.4, 11.35], [-2.76, -0.02, 11.32], [-5.53, -2.7, 11.33], [-15.26, -9.44, 12.65], [-12.4, -6.86, 12.7], [-1.46, -1.43, 12.74], [-4.14, -3.99, 12.79], [0.0, 0.0, 14.1], [-11.09, -5.43, 14.1], [-13.86, -8.14, 14.1], [-12.49, -3.99, 15.42], [-4.08, -1.43, 15.47], [-4.23, -6.86, 15.51], [-12.45, -9.42, 15.56], [-13.86, -5.43, 16.88], [-8.31, 0.0, 16.88], [-5.54, -2.71, 16.88], [-15.26, -9.42, 18.19], [-12.4, -6.86, 18.24], [-1.46, -1.43, 18.28], [-4.14, -3.99, 18.33], [0.0, 0.0, 19.65], [-5.54, -5.43, 19.65], [-13.86, -8.14, 19.65], [-12.49, -4.02, 20.96], [-4.1, -1.45, 20.98], [-4.2, -6.84, 21.07], [-12.45, -9.43, 21.11], [-13.75, -5.48, 22.48], [-8.33, -0.03, 22.41], [-5.54, -2.74, 22.38], [-15.13, -9.37, 23.77], [-12.37, -6.85, 23.96], [-1.49, -1.5, 23.77], [-4.12, -3.96, 23.9], [-5.86, -10.49, 24.79], [-5.21, -5.83, 24.83], [-13.8, -8.14, 25.45], [-4.14, -6.66, 26.68], [-12.55, -9.73, 26.67], [-11.04, -4.88, 46.48], [-11.45, -6.64, 46.79], [-5.43, -6.61, 46.69], [-14.0, -6.67, 46.71], [-5.04, -1.16, 46.77], [-2.75, -4.86, 45.19], [-11.01, -10.21, 45.29], [-9.67, -9.01, 45.01], [-12.39, -9.04, 45.03], [-11.13, -6.72, 44.96], [-15.26, -9.08, 44.96], [-4.09, -3.67, 44.94], [-5.44, -6.36, 44.92], [-13.83, -8.04, 44.52], [-5.47, -2.5, 44.74], [-5.51, -0.68, 43.18], [-13.81, -6.12, 43.09], [-10.97, -6.14, 43.18], [-5.48, -6.08, 43.11], [-11.02, -7.82, 42.52], [-5.5, -7.8, 42.53], [-11.08, -9.51, 41.86], [-2.72, -4.06, 41.86], [-13.81, -9.53, 41.9], [-5.5, -4.09, 41.85], [-13.82, -7.38, 40.74], [-5.5, -1.96, 40.74], [-6.88, -6.38, 40.09], [-9.66, -6.38, 40.09], [-11.04, -9.09, 40.09], [-12.43, -6.38, 40.09], [-4.12, -6.38, 40.09], [-2.73, -3.66, 40.09], [-11.04, -5.37, 39.44], [-5.5, -5.37, 39.44], [-5.5, -3.24, 38.31], [-13.81, -8.67, 38.31], [-11.04, -8.66, 38.31], [-5.5, -8.66, 38.31], [-11.04, -10.36, 37.69], [-2.73, -4.93, 37.69], [-5.5, -1.2, 37.05], [-13.82, -6.63, 37.05], [-11.05, -6.61, 37.06], [-5.5, -6.61, 37.06], [-13.82, -9.91, 35.92], [-5.5, -4.48, 35.92], [-4.11, -3.48, 35.27], [-9.66, -8.91, 35.27], [-5.5, -0.76, 35.27], [-12.43, -8.91, 35.27], [-15.21, -8.91, 35.27], [-13.82, -6.19, 35.27], [-11.04, -7.9, 34.63], [-5.5, -7.9, 34.63], [-5.53, -5.77, 33.45], [-11.03, -5.73, 33.45], [-5.54, -0.38, 33.49], [-13.8, -5.72, 33.51], [-5.51, -2.04, 32.78], [-13.79, -7.44, 32.93], [-5.48, -3.74, 32.16], [-13.73, -9.14, 32.31], [-11.06, -9.14, 32.28], [-2.74, -3.73, 32.14], [-11.0, -7.18, 30.83], [-5.61, -7.12, 31.1], [-4.15, -6.19, 30.51], [-6.98, -6.08, 30.47], [-5.47, -3.62, 30.32], [-6.82, -0.75, 30.24], [-12.46, -6.21, 30.33], [-13.93, -8.52, 30.58], [-10.99, -10.43, 30.18], [-2.77, -5.09, 30.07], [-5.74, -8.52, 28.84], [-10.49, -8.56, 28.77], [-5.46, -3.39, 28.53], [-14.34, -8.4, 28.84], [-13.69, -10.16, 28.82], [-13.81, -10.3, 46.48], [-8.67, -1.21, 46.79], [-2.66, -1.19, 46.69], [-11.23, -1.24, 46.71], [-7.81, -6.58, 46.77], [-5.52, -10.28, 45.19], [-8.24, -4.78, 45.29], [-6.9, -3.58, 45.01], [-9.61, -3.62, 45.03], [-8.36, -1.29, 44.96], [-12.49, -3.66, 44.96], [-6.87, -9.1, 44.94], [-2.67, -0.93, 44.92], [-11.05, -2.61, 44.52], [-8.24, -7.93, 44.74], [-8.28, -6.11, 43.18], [-11.04, -0.69, 43.09], [-8.2, -0.71, 43.18], [-2.71, -0.66, 43.11], [-8.25, -2.4, 42.52], [-2.73, -2.37, 42.53], [-8.31, -4.09, 41.86], [-5.49, -9.49, 41.86], [-11.04, -4.1, 41.9], [-8.27, -9.51, 41.85], [-11.04, -1.96, 40.74], [-8.27, -7.38, 40.74], [-4.11, -0.95, 40.09], [-6.89, -0.96, 40.09], [-8.27, -3.66, 40.09], [-9.66, -0.95, 40.09], [-1.35, -0.96, 40.09], [-5.5, -9.09, 40.09], [-13.82, -10.8, 39.44], [-8.27, -10.8, 39.44], [-8.27, -8.67, 38.31], [-11.04, -3.24, 38.31], [-8.27, -3.23, 38.31], [-2.73, -3.23, 38.31], [-8.27, -4.93, 37.69], [-5.5, -10.36, 37.69], [-8.27, -6.63, 37.05], [-11.05, -1.2, 37.05], [-8.27, -1.19, 37.06], [-2.73, -1.19, 37.06], [-11.04, -4.48, 35.92], [-8.27, -9.91, 35.92], [-6.88, -8.91, 35.27], [-6.89, -3.49, 35.27], [-8.27, -6.19, 35.27], [-9.66, -3.48, 35.27], [-12.43, -3.49, 35.27], [-11.04, -0.76, 35.27], [-8.27, -2.48, 34.63], [-2.73, -2.48, 34.63], [-2.74, -0.38, 33.53], [-8.26, -0.32, 33.56], [-8.33, -5.68, 33.51], [-11.01, -0.44, 33.48], [-8.28, -7.42, 32.98], [-11.02, -2.09, 32.73], [-8.22, -9.16, 32.5], [-11.0, -3.76, 32.04], [-8.29, -3.68, 32.11], [-5.49, -9.2, 32.32], [-8.21, -1.9, 30.41], [-2.74, -1.96, 30.5], [-1.29, -0.88, 30.36], [-4.12, -0.8, 30.38], [-8.2, -8.78, 30.72], [-9.73, -5.99, 30.27], [-9.62, -0.78, 30.22], [-11.17, -3.48, 30.2], [-8.3, -4.91, 29.98], [-5.49, -10.51, 30.21], [-3.01, -3.39, 28.44], [-7.79, -3.29, 28.39], [-8.17, -8.37, 29.01], [-11.54, -3.34, 28.44], [-10.98, -4.96, 27.88]], "largest_force_eV_per_A": 0.074}, "notes_on_the_results": {"warnings": ["ZnAl₂Se₄'s bare levels, and so the dipole, are those of its partly filled plane, and may be far from a real surface's. So may the line-up, where the crystals hardly bond.", "Alone, the slab of SrCu₂O₂ has states deep in its gap, as a face that isn't fully reconstructed does. Its bare levels, the dipole and the work may therefore be far from a real surface's, and so may the line-up where the crystals hardly bond.", "The joined cell has next to no gap in r²SCAN, so the offsets depend on how the states there are filled."]}, "run_times": ["structure search with the learned potential PET-MAD and D3 (258 atoms): 878 s on 16 vCPUs (AMD EPYC).", "r²SCAN+rVV10 potentials and edges of a bulk crystal in our DFT code, 2 runs (7 to 10 atoms): 7 to 8 s each on 16 vCPUs (AMD EPYC, Intel Xeon).", "HSE06 band edges of a bulk crystal in our DFT code, 2 runs (7 to 10 atoms): 11 to 12 s each on 16 vCPUs (AMD EPYC).", "r²SCAN+rVV10 relaxation of a slab in our DFT code, 3 runs (98 to 258 atoms): 89 to 1,708 s each on 16 vCPUs (AMD EPYC, Intel Xeon).", "r²SCAN+rVV10 single point of a slab in our DFT code, 3 runs (98 to 258 atoms): 88 to 484 s each on 16 vCPUs (AMD EPYC, Intel Xeon)."]}